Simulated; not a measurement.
{"subject": "Segregation of B to the Σ19 (116)[1-10] symmetric tilt boundary of W (bcc)", "series": ["Guests at the Σ19 (116)[1-10] symmetric tilt boundary of W (bcc), in which the guest changes", "B at the grain boundaries of W (bcc), in which the boundary changes", "B at the Σ19 (116)[1-10] symmetric tilt boundary of bcc metals, in which the host changes"], "method": "Plane-wave PAW r²SCAN, at a cutoff of 330 eV, with no spin–orbit coupling, zero-point energy or entropy. The periodic cell has 100 sites and one guest for every 0.62 nm² of the boundary, 8.2 Å from its images. Its size is fixed, and its second boundary, whose atoms are held, is 13.2 Å away. The learned potential PET-MAD proposed forms at the boundary from 78 starts. r²SCAN relaxed 6 of those forms, mostly the likeliest to be lowest. The perfect crystal, in a cell of 128 sites, was searched likewise. The starts had the guest both on sites and in holes, and an atom that it replaces goes to the perfect crystal. A guest beside a vacancy wasn't tried, and a large one may lie lower there. Relaxations ran to 0.015 eV/Å, looser than the program's default, on 6 k-points with a Gaussian smearing of 0.25 eV. Each energy is a single point on 33 k-points, at a smearing of 0.15 eV, with a search for lower electronic states, extrapolated to no smearing. In those the program solves a few k-points and interpolates to the rest, which isn't its default, and the search's trials take a coarser mesh. The other cells' meshes are about as dense. The other methods are such single points on r²SCAN's lowest structures, scaled to their own volume of W: PBEsol (330 eV, lengths × 0.9952) and RPBE (330 eV, lengths × 1.0091). Neighbours are an element's atoms up to 1.25 times as far as its nearest. A segregation energy is a form's energy less that of the guest's lowest form in the perfect crystal, so a negative one means that the boundary binds it. Whether the guest would dissolve or precipitate isn't tested.", "known_errors": "In our tests on 14 cases in metals, twice the area moved the lowest segregation energy by 0.04 eV on average (6% of the mean size, and at most 0.20 eV), and the change in the work of separation by 0.05 eV on average (5% of the mean size, and at most 0.39 eV). Harder searches on other potentials found a form over 0.05 eV lower, in the bulk or at the boundary, in none of 40 random cases, and on the faces in 1 of 40.", "lab_check": "This sort missed its lab check, of segregation energies in metals. Differences between guests' enthalpies in one metal were off by 0.43 eV, or 139% of their measured size. The median of three of our higher-energy boundaries stood for a polycrystal. Ours is the lowest site's energy at 0 K, while a measurement is made hot, and averages over many sites.", "clean_boundary": {"method": "r²SCAN", "crystal": "bcc", "sigma": 19, "disorientation_deg": 26.53, "energy_J_m2": 2.741, "excess_volume_A": 0.34, "work_of_separation_J_m2": 5.56, "roomiest_hole_radius_A": 2.26, "roomiest_hole_radius_in_the_bulk_A": 1.77, "repeat_in_coincidence_cells": 1, "found_by": "A search of 2,143 trials on interatomic potentials, ranked by the learned PET-MAD, varied the grains' slide, the boundary's number of atoms and its repeat, at the crystal's composition. r²SCAN relaxed the lowest candidates, and this is the lowest of those that ended soundly, or the simplest that ties with it."}, "in_the_perfect_crystal": [{"form": "interstitial", "r²SCAN": {"nearest_site_of_the_clean_cell_A": 1.58, "guest_to_neighbours_A": {"W": [1.97, 1.97, 2.21, 2.21, 2.21, 2.21]}, "guest_Voronoi_volume_A3": 9.6, "largest_move_of_the_host_A": 0.38, "guest_Bader_charge_e": -1.28}}, {"form": "in place of W", "r²SCAN": {"site_without_the_guest": {"neighbours": "14 W at a mean 2.92 Å", "Voronoi_volume_A3": 15.9}, "guest_off_that_site_A": 0.76, "guest_to_neighbours_A": {"W": [2.35, 2.35, 2.36, 2.36, 2.44]}, "guest_Voronoi_volume_A3": 14.9, "largest_move_of_the_host_A": 0.03, "guest_Bader_charge_e": -0.77, "above_the_lowest_eV": 0.6}}], "at_the_boundary": [{"form": "interstitial, 0.5 Å from the plane", "such_places_per_nm2": 3.23, "r²SCAN": {"nearest_site_of_the_clean_cell_A": 2.23, "guest_to_neighbours_A": {"W": [2.29, 2.3, 2.32, 2.32, 2.37, 2.37, 2.39]}, "guest_Voronoi_volume_A3": 11.8, "largest_move_of_the_host_A": 0.07, "guest_Bader_charge_e": -1.14, "segregation_energy_eV": -4.09}}, {"form": "interstitial, 1.0 Å from the plane", "such_places_per_nm2": 3.23, "r²SCAN": {"nearest_site_of_the_clean_cell_A": 2.08, "guest_to_neighbours_A": {"W": [2.27, 2.32, 2.33, 2.33, 2.33, 2.4, 2.45]}, "guest_Voronoi_volume_A3": 11.9, "largest_move_of_the_host_A": 0.32, "guest_Bader_charge_e": -1.12, "segregation_energy_eV": -3.74}}, {"form": "interstitial, 2.0 Å from the plane", "such_places_per_nm2": 3.23, "r²SCAN": {"nearest_site_of_the_clean_cell_A": 1.04, "guest_to_neighbours_A": {"W": [2.23, 2.25, 2.37, 2.37, 2.39, 2.45, 2.66]}, "guest_Voronoi_volume_A3": 12.4, "largest_move_of_the_host_A": 1.2, "guest_Bader_charge_e": -1.09, "segregation_energy_eV": -3.22}}, {"form": "in place of W, 0.5 Å from the plane (the tightest site)", "such_places_per_nm2": 3.23, "r²SCAN": {"site_without_the_guest": {"neighbours": "11 W at a mean 2.77 Å", "Voronoi_volume_A3": 15.0}, "guest_to_neighbours_A": {"W": [2.35, 2.45, 2.54, 2.54, 2.54, 2.56, 2.56, 2.68, 2.77]}, "guest_Voronoi_volume_A3": 12.9, "largest_move_of_the_host_A": 0.41, "guest_Bader_charge_e": -0.98, "segregation_energy_eV": -3.06}}, {"form": "in place of W, 0.9 Å from the plane", "such_places_per_nm2": 3.23, "r²SCAN": {"site_without_the_guest": {"neighbours": "11 W at a mean 2.82 Å", "Voronoi_volume_A3": 16.1}, "guest_to_neighbours_A": {"W": [2.31, 2.38, 2.52, 2.53, 2.55, 2.55, 2.63, 2.72, 2.77]}, "guest_Voronoi_volume_A3": 12.8, "largest_move_of_the_host_A": 0.99, "guest_Bader_charge_e": -0.98, "segregation_energy_eV": -2.8}}, {"form": "interstitial, 2.7 Å from the plane", "such_places_per_nm2": 3.23, "r²SCAN": {"nearest_site_of_the_clean_cell_A": 1.05, "guest_to_neighbours_A": {"W": [2.2, 2.25, 2.26, 2.28, 2.28, 2.28]}, "guest_Voronoi_volume_A3": 11.9, "largest_move_of_the_host_A": 1.17, "guest_Bader_charge_e": -1.2, "segregation_energy_eV": -2.8}}], "lowest_form": {"segregation_energy_eV": {"r²SCAN": -4.09, "PBEsol": -4.0, "RPBE": -3.7}, "agreement": "The methods agree on the sign. In r²SCAN, PBEsol and RPBE the boundary binds the guest. They span 0.39 eV, or 10% of the largest."}, "cohesion": {"method": "The cell is parted at the weakest cut that was found for the clean boundary (others may be as weak) by 13 Å of vacuum, with a dipole correction, and relaxed. The change in the work of separation is the guest's energy on the faces less that in its lowest form at the boundary (Rice and Wang's measure), so a positive one strengthens it and a negative one embrittles it. This is ideal brittle parting, with no plasticity, and it matters only as far as the guest gathers there. r²SCAN relaxed 3 of the potential's forms on the faces.", "lab_check": "This sort passed its lab check, of the sign of a guest's effect on cohesion in metals. Most of those measurements are loose, and the size of the change is unchecked.", "with_the_guest_in_its_lowest_form_on_or_just_under_either_face": {"form": "added, 0.3 Å beyond the outermost plane of a face", "r²SCAN": {"guest_to_neighbours_A": {"W": [2.23, 2.23, 2.27, 2.27, 2.32]}, "largest_move_of_the_host_A": 0.24, "guest_Bader_charge_e": -1.06, "change_in_work_function_eV": 0.15, "segregation_energy_eV": -3.98}, "change_in_work_of_separation_eV_per_guest": {"r²SCAN": 0.12, "PBEsol": 0.15, "RPBE": 0.09}, "at_this_coverage": {"r²SCAN": {"J_m2": 0.03, "percent_of_the_clean_work": 0.6}}, "agreement": "The methods agree on the sign. In r²SCAN, PBEsol and RPBE it raises the work of separation of the boundary. They span 0.06 eV, or 40% of the largest."}, "with_the_guest_left_where_that_cut_finds_it": {"form": "added, in the outermost plane of a face", "r²SCAN": {"guest_to_neighbours_A": {"W": [2.22, 2.29, 2.29, 2.34, 2.36]}, "largest_move_of_the_host_A": 0.49, "guest_Bader_charge_e": -1.01, "change_in_work_function_eV": -0.2, "segregation_energy_eV": -3.75}, "change_in_work_of_separation_eV_per_guest": {"r²SCAN": 0.34, "PBEsol": 0.29, "RPBE": 0.29}, "at_this_coverage": {"r²SCAN": {"J_m2": 0.09, "percent_of_the_clean_work": 1.6}}, "agreement": "The methods agree on the sign. In r²SCAN, PBEsol and RPBE it raises the work of this parting, which isn't the easiest. They span 0.05 eV, or 15% of the largest."}}, "structure": {"about": "The lowest form at the boundary, relaxed in r²SCAN, in Å, from the guest outwards. The boundary is normal to z.", "cell": [[4.482, 6.907, 0.0], [-4.482, 6.907, 0.0], [0.0, 0.0, 26.375]], "atoms": "B 0.00 0.00 0.00; W 0.00 0.58 2.21; W 0.00 0.60 -2.22; W -2.26 0.25 -0.47; W 2.26 0.25 -0.47; W 0.00 -1.94 -1.35; W 0.00 2.37 0.03; W 0.00 -1.94 1.39; W 2.27 -2.34 0.04; W -2.27 -2.34 0.04; W -2.25 2.61 1.68; W 2.25 2.61 1.68; W 2.24 2.69 -1.71; W -2.24 2.69 -1.71; W 2.24 -1.58 -2.80; W -2.24 -1.58 -2.80; W 2.24 -1.62 2.82; W -2.24 -1.62 2.82; W 2.24 0.89 3.76; W -2.25 0.89 3.76; W 2.25 0.94 -3.75; W -2.25 0.94 -3.75; W 0.00 -4.47 0.03; W 0.00 3.06 3.27; W 0.00 -1.24 -4.31; W 0.00 3.11 -3.26; W 0.00 -1.29 4.33; W 0.00 -3.81 -3.26; W 0.00 -3.88 3.26; W 0.00 4.93 1.41; W 0.00 4.95 -1.36; W 0.00 1.30 -5.31; W 0.00 1.25 5.33; W 2.24 -0.88 -5.82; W -2.24 -0.88 -5.82; W 2.24 -3.43 -4.80; W -2.24 -3.43 -4.80; W 2.24 3.43 4.80; W -2.24 3.43 4.80; W 2.24 -0.93 5.84; W -2.24 -0.93 5.84; W 0.00 -6.32 -2.15; W 0.00 -6.34 2.18; W 0.00 -3.06 -6.35; W 0.00 -3.12 6.35; W 0.00 5.63 4.33; W 0.00 5.68 -4.31; W 0.00 -0.51 -7.36; W 2.24 1.61 6.86; W -2.24 1.61 6.86; W 2.24 1.67 -6.85; W -2.24 1.67 -6.85; W 0.00 -0.58 7.37; W 0.00 3.79 6.35; W 0.00 3.85 -6.35; W 0.00 -5.60 -5.30; W 0.00 -5.65 5.32; W 2.24 -2.69 -7.88; W -2.24 -2.69 -7.88; W 0.00 1.97 8.40; W 0.00 2.04 -8.40; W 2.24 -2.76 7.90; W -2.24 -2.76 7.90; W 2.24 -0.17 -8.86; W -2.24 -0.17 -8.86; W 2.24 -0.23 8.89; W -2.24 -0.23 8.89; W 0.00 -4.87 -8.40; W 0.00 6.33 7.38; W 0.00 -2.33 -9.45; W 0.00 -4.94 8.40; W 0.00 6.39 -7.36; W 0.00 -2.41 9.45; W 0.00 0.18 -10.37; W 0.00 0.11 10.39; W 2.24 2.34 9.95; W -2.24 2.34 9.95; W 2.24 2.43 -9.93; W -2.24 2.43 -9.93; W 0.00 4.50 9.45; W 0.00 4.58 -9.45; W 2.24 -2.00 -11.02; W -2.24 -1.99 -11.02; W 2.24 -2.06 11.04; W -2.24 -2.06 11.04; W 0.00 2.73 11.49; W 0.00 2.87 -11.55; W 2.24 0.55 -11.77; W -2.24 0.55 -11.77; W 2.24 0.47 11.85; W -2.24 0.47 11.85; W 0.00 -4.17 11.49; W 0.00 -4.04 -11.55; W 0.00 -6.73 -10.38; W 0.00 -6.79 10.39; W 0.00 -1.76 12.68; W 0.00 0.84 -13.13; W 2.24 3.03 -13.15; W -2.24 3.03 -13.15; W 0.00 5.15 12.68; W 0.00 -6.07 -13.13"}, "run_times": ["relaxations with the learned potential PET-MAD, which propose the guest's sites, 4 runs (100 to 128 atoms): 77 to 205 s each on 16 vCPUs (AMD EPYC, Intel Xeon).", "r²SCAN relaxation, 21 runs (99 to 129 atoms): 105 to 658 s each on 8 vCPUs (AMD EPYC, AMD EPYC 9755, Intel Xeon, Intel Xeon 6975P-C).", "r²SCAN single point, with a search for lower electronic states, in the DFT code, 3 runs (128 to 129 atoms): 31 to 38 s each on one H200.", "PBEsol stresses of the perfect crystal, for its lattice, in the DFT code (1 atoms): 4 s on 16 vCPUs (AMD EPYC).", "PBEsol single point, with a search for lower electronic states, in the DFT code, 2 runs (128 to 129 atoms): 14 to 17 s each on one H200.", "RPBE stresses of the perfect crystal, for its lattice, in the DFT code (1 atoms): 5 s on 16 vCPUs (AMD EPYC).", "RPBE single point, with a search for lower electronic states, in the DFT code, 2 runs (128 to 129 atoms): 12 to 17 s each on one H200.", "r²SCAN single point, with a search for lower electronic states, in the DFT code, 10 runs (100 to 101 atoms): 514 to 2,299 s each on 8 vCPUs (AMD EPYC, AMD EPYC 9755, Intel Xeon, Intel Xeon 6975P-C).", "PBEsol single point, with a search for lower electronic states, in the DFT code, 5 runs (100 to 101 atoms): 403 to 850 s each on 8 vCPUs (AMD EPYC 9755, Intel Xeon 6975P-C).", "RPBE single point, with a search for lower electronic states, in the DFT code, 5 runs (100 to 101 atoms): 439 to 860 s each on 8 vCPUs (AMD EPYC 9755)."]}